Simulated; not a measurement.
{"reaction": "MoO2Br2 + SiF2 → MoO2(SiBrF2)Br", "what": "Insertion in the gas: SiF2 inserts into the Mo–Br bond.", "about": "One reaction of two uncharged molecules in the gas. The first is a precursor for atomic layer or chemical vapour deposition, a fragment of one or the product of its earlier exchanges, and the other a co-reactant, etchant, by-product or radical that it may meet. Such reactions run where doses overlap, and are only analogues of those on a surface. The reaction was listed by rule, so the same pair may react faster in another way, and its molecules may never have been made. Each is taken as a monomer, though some, such as BH3 and many of Al's, dimerise. Formulas show which atoms are joined, and no multiple bonds.", "method": {"program": "PySCF 2.15.1, in Gaussian basis sets with density fitting. Elements beyond Kr have scalar-relativistic core potentials, and lighter ones no relativity.", "search": "The learned potential OrbMol-v2 searched each molecule's shapes, conformers and spins. It sought the path from random guesses with the bonds half made, and by drawing the free molecules together, and followed each saddle down on both sides. Isomers of one complex are taken to interconvert freely.", "structures": "The lowest few forms of each molecule and the lowest path's saddles were relaxed in ωB97X-D3(BJ), in def2-TZVP with def2-SVP on C and H. So were that path's intermediates, and the reactants' complex and the deepest one where the potential binds them by over 34 kJ/mol, in one whole spin. That functional also gave the harmonic vibrations (by finite differences), the dipoles, the Mayer bond orders and the Hirshfeld charges, whose free atoms are spherical, spin-restricted Hartree–Fock ones.", "energies": "Single points on those structures in def2-TZVPD, with no counterpoise correction. ωB97M-V is the main method, and each molecule has the spin that is lowest in it. Open shells are unrestricted, and so is a singlet saddle, pair's complex or molecule with a partly filled d shell, where ωB97X-D3(BJ) finds that lower. Those states were tested for stability only in that functional, from which the others start. The d⁰ molecules of Cr, Ru and Os were tested too, unless a doubt says otherwise, but are taken as open shells only where all four functionals prefer that by 8 kJ/mol or more, since exact exchange favours it. Other singlet molecules are restricted and untested. r²SCAN has no exact exchange, and usually puts barriers too low. Spin–orbit coupling is left out, but for the levels of free O, OH and halogen atoms, which are from separate first-order PBE0 runs in our DFT code.", "CCSD(T)": "On restricted Hartree–Fock orbitals with a frozen core, in def2-TZVPP, plus MP2's change on going to def2-QZVPP. It isn't extrapolated to a complete basis. Transition metals' outer s and p shells, and the d shells of Ga to Br and In to I, are correlated in these valence bases with no counterpoise correction, which overbinds their saddles and complexes (by up to 26 kJ/mol, or 39%, in a few tests in MP2).", "thermal_terms": "Ideal gases at 1 bar, of rigid rotors with unscaled harmonic vibrations, each in one conformer. The entropy of modes under about 100 cm⁻¹ is damped by Grimme's formula. All the methods share these terms.", "rates": "Transition-state theory from the free reactants over each saddle, with Eckart's tunnelling. That is in series with their meeting, as hard spheres 5 Å across, and with the products' parting, by detailed balance with such a meeting (or for a single product, with its falling apart at kT/h). They're forward rates, in the limit of high pressure, with any complex in a steady state. An error of 10 kJ/mol changes one eightfold at 300 °C. The shared entropies' error can be tenfold too, and isn't in the spread."}, "known_errors": ["Against measurements on small molecules, ωB97M-V missed three of our five marks. Its reaction enthalpies are off by 7 kJ/mol on average (8%) in 27 cases with no transition metal, which passed, and by 20 (24%) in 14 with one, which missed. Its 16 rates of abstraction are off threefold on average, which passed. Its 12 other rates are off twentyfold, and their changes between like cases by 106%, which missed. The worst are its only two of transition metals: Ti(NMe2)4 with NH3 is ten million times too slow, for no known reason, and Fe(CO)4 with H2, which changes spin, 20,000 times too fast. Its 20 activation energies are off by 7 kJ/mol (42%), which missed. In that order CCSD(T), which lacks that Ti case, is off by 6%, 16%, elevenfold, eightfold and 21%. Four more cases have no calculated rate. Nearly all the rates are of silanes and germanes, and none is of Mo, W, Ru, Rh or Ir, nor of an exchange between centres, a silylation, an addition to an oxo or a transfer of O.", "In 47 random cases with a rate, most of them small, a separate search from other random starts gave one over ten times higher in 1 (2%), by 300,000 times, and over ten times lower in 2.", "DFT refines only the potential's lowest saddle for a stage, unless that fails. "], "molecules": {"MoO2Br2": {"spin": "singlet", "reacting_bonds": ["Mo–Br 2.38 Å, order 1.03"], "charges_e": ["Mo +0.83"], "dipole_D": 1.25, "symmetry_number": 2}, "SiF2": {"spin": "singlet", "dipole_D": 1.09, "symmetry_number": 2}, "MoO2(SiBrF2)Br": {"spin": "singlet", "reacting_bonds": ["Mo–Si 2.54 Å, order 0.90", "Si–Br 2.19 Å, order 1.21"], "charges_e": ["Mo +0.76", "Si +0.34"], "dipole_D": 1.84, "symmetry_number": 1}}, "the_parted_bond_in_the_product": "Mo–Br 3.79 Å, order 0.07", "reaction_enthalpy_at_298_K_kJ_mol": {"ωB97M-V": -89.3, "PW6B95-D3(BJ)": -93.6, "PBE0-D3(BJ)": -107.7, "r²SCAN-D4": -105.9, "CCSD(T)": -93.5, "range": "18.4 kJ/mol, 19% of their mean size", "signs": "agree"}, "of_which_zero_point_kJ_mol": 6.4, "reaction_entropy_at_298_K_J_mol_K": -155.3, "ωB97M-V_reaction_free_energy_at_1_bar_kJ_mol": {"100 °C": -30.5, "200 °C": -13.8, "300 °C": 2.9, "400 °C": 19.5}, "paths": [{"whole_spin": "singlet", "tries": 240, "path": "The lowest found. A lower one may exist.", "stages": [{"saddle_between": "the reactants' complex and an intermediate with both the old and the new bonds, by descents in DFT", "imaginary_mode_cm-1": "65i", "enthalpy_over_the_free_reactants_at_298_K_kJ_mol": {"ωB97M-V": 5.8, "PW6B95-D3(BJ)": -0.3, "PBE0-D3(BJ)": -2.6, "r²SCAN-D4": -1.4, "CCSD(T)": 5.7, "range": "8.4 kJ/mol, of values near zero", "signs": "differ"}, "of_which_zero_point_kJ_mol": 2.0, "entropy_at_298_K_J_mol_K": -159.9, "parting": ["Mo–Br 2.42 Å, order 0.97"], "forming": ["Mo–Si 3.37 Å, order 0.19", "Si–Br 3.15 Å, order 0.10"], "charge_on_the_first_reactants_atoms_e": 0.05, "structure_Å": "Mo 0.00 0.00 0.00; Br 1.88 -0.23 -1.43; Br -0.76 -2.25 0.48; O -1.13 0.92 -0.79; O 0.49 0.83 1.35; F -2.58 -1.15 3.32; Si -2.71 -0.28 1.99; F -4.00 -0.95 1.30"}], "lowest_complexes_found": [{"what": "the reactants' complex", "enthalpy_over_the_free_reactants_at_298_K_kJ_mol": {"ωB97M-V": -21.1, "PW6B95-D3(BJ)": -32.3, "PBE0-D3(BJ)": -28.3, "r²SCAN-D4": -37.3, "range": "16.2 kJ/mol, 54% of their mean size", "signs": "agree"}, "entropy_at_298_K_J_mol_K": -162.3, "parting": ["Mo–Br 2.37 Å, order 1.14"], "forming": ["Mo–Si 3.15 Å, order 0.12", "Si–Br 4.11 Å, order 0.00"], "other_bonds_between_the_two": ["Mo–F 2.50 Å, order 0.18", "O–Si 2.08 Å, order 0.41"], "charge_on_the_first_reactants_atoms_e": 0.14}]}], "rates": {"°C": [100, 200, 300, 400], "log10_rate_constant_cm3_per_molecule_and_s": {"ωB97M-V": [-15.7, -15.5, -15.4, -15.3], "PW6B95-D3(BJ)": [-14.9, -14.8, -14.8, -14.8], "PBE0-D3(BJ)": [-14.6, -14.6, -14.6, -14.6], "r²SCAN-D4": [-14.7, -14.7, -14.7, -14.7], "CCSD(T)": [-15.7, -15.5, -15.4, -15.2], "range": [1.1, 0.9, 0.8, 0.7]}, "ωB97M-V_log10_chance_per_collision": [-6.2, -6.1, -5.9, -5.9], "ωB97M-V_limited_at_300_°C_by": "a saddle", "ωB97M-V_tunnelling_factor_at_the_highest_saddle": [1.0, 1.0, 1.0, 1.0]}, "doubts": ["A single product has to lose its energy in collisions, so at a reactor's low pressure the rate can be far lower, or the product may fall apart in another way.", "Some of these results are doubtful; see the notes after them."], "notes_on_the_results": {"doubts": ["In ωB97X-D3(BJ) MoO2(SiBrF2)Br has a singlet form at least 55 kJ/mol lower, in which a new Si–O bond has formed, so it may not last.", "DFT didn't confirm the potential's lowest saddle for a stage of the singlet path, so the one given is from its next, which was up to 39 kJ/mol higher.", "In DFT the singlet path stops at an intermediate, and the rest of the way wasn't followed, so a higher saddle may have been missed."]}, "run_times": ["search over shapes, conformers and spins, with the learned potential OrbMol-v2, 3 runs (3 to 8 atoms): 10 to 25 s each on 4 vCPUs (AMD EPYC).", "ωB97X-D3(BJ) relaxations and vibrations, and single points in four functionals, in PySCF (5 atoms): 280 s on 8 vCPUs (AMD EPYC).", "ωB97X-D3(BJ) relaxations and vibrations, and single points in four functionals, in PySCF (3 atoms): 40 s on 4 vCPUs (AMD EPYC).", "ωB97X-D3(BJ) relaxations and vibrations, and single points in four functionals, in PySCF (8 atoms): 1,372 s on 16 vCPUs (AMD EPYC).", "search for a reaction's path, with the learned potential OrbMol-v2, 2 runs (8 atoms): 93 to 383 s each on 16 vCPUs (AMD EPYC, Intel Xeon).", "ωB97X-D3(BJ) saddle search and vibrations, and single points in four functionals, in PySCF (8 atoms): 5,204 s on 16 vCPUs (AMD EPYC).", "ωB97X-D3(BJ) relaxation of a complex, its vibrations, and single points in four functionals, in PySCF (8 atoms): 619 s on 16 vCPUs (AMD EPYC).", "CCSD(T) in a triple-zeta basis, and MP2 in that and a quadruple-zeta one, in PySCF, 2 runs (8 atoms): 1,835 to 2,264 s each on 32 vCPUs (AMD EPYC).", "CCSD(T) in a triple-zeta basis, and MP2 in that and a quadruple-zeta one, in PySCF (5 atoms): 796 s on 8 vCPUs (AMD EPYC).", "CCSD(T) in a triple-zeta basis, and MP2 in that and a quadruple-zeta one, in PySCF (3 atoms): 43 s on 4 vCPUs (AMD EPYC)."]}